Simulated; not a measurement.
{"material": "I4/mcm Hf₂Si(101) on Fd-3m La₂Hf₂O₇(110)", "family": "metals on semiconductors and insulators", "design": {"substrate": "La2Hf2O7", "film": "Hf2Si", "fit": 1}, "method": "One abrupt interface between two stoichiometric slabs in vacuum, at 0 K, with the film strained to the substrate. Indices are on the axes of each space group's standard setting. Each crystal was relaxed beforehand in r²SCAN+rVV10 in VASP. The learned potential PET-MAD ranked its faces and endings, and with D3 chose the arrangement, and but for magnetic metals and some other magnets set the film's thinning and inner displacements and each slab's far face, which DFT holds as they are. r²SCAN+rVV10 in our DFT code (PAW, 480 eV, dipole correction) relaxed up to 6 Å on each side of the interface, and the same atoms of each slab alone, for up to three pairs of endings. The values are those of the pair with the highest work of separation less the cost of its two cuts, which is the potential's less what the bare slabs gain in DFT. Band edges are those of the unstrained bulk crystals in HSE06, plus any spin–orbit shift from r²SCAN in VASP, lined up by the atoms' potentials in each slab's middle, and followed to the interface along any field there.", "check_against_measurements": {"summary": "The barriers were compared with published measurements on 249 pairs, whatever face was measured and with a pair's two barriers related by its measured gap, and were 0.45 eV off for electrons and 0.53 for holes (root mean square), with the largest misses on wide gaps. Their differences between two substrates under one metal beat predicting none, though for electrons only narrowly without the gaps of over 5 eV, but those between two metals on one substrate didn't: they were 0.44 eV off against 0.38, though 70% of those measured at 0.2 eV or more had the right sign. The works were compared with those of 62 pairs, mostly from liquid drops on ceramics or glass and then raised by 28% (the median by which the solid metals' calculated surface energies exceed their liquids' measured surface tensions), and were 0.76 J/m² too high on average, most of all on nitrides, SiC and diamond, and their differences were worse than predicting none (1.04 against 0.54 J/m²). The dipole is unchecked. Where two metals' barriers were calculated to differ by 0.65 eV or more, the measured difference was typically a third of that, so a ranking of metals is the calculation's, and may not hold in real contacts. The 25 electron barriers that were calculated at 0.6 eV or less, with 1.5 eV or more for holes, were 0.5 eV too low on average. About a fifth of the library was added after this comparison: most of its magnets, ordered alloys and semimetals, every crystal of over 24 atoms, and those with Pr, Nd or a noble gas. Eleven electron barriers with those metals, seven of them Cr's, were then 0.77 eV off, or 0.43 without Cr on BN, which was 2.2 eV too low. Three more were stopped unfinished.", "properties": {"electron barrier": {"bar": "missed, with an error in a change of substrate of 0.63 eV, against a bar of 0.40 and 1.31 for predicting no change", "least_change_taken_as_resolved": "0.65 eV"}, "hole barrier": {"bar": "missed, with an error in a change of substrate of 0.80 eV, against a bar of 0.40 and 1.71 for predicting no change", "least_change_taken_as_resolved": "0.8 eV"}}, "failed": {"a barrier's change between two metals on one substrate": "an error of 0.44 eV, against a bar of 0.40 and 0.38 for predicting no change", "work of separation": "an error in a change of 1.04 J/m², against a bar of 0.45 and 0.54 for predicting no change"}}, "known_limit": "Against measurements of liquid metals on crystals with a gap, this method's works of separation did worse than predicting no change. They are those of ideal, clean faces, and can be many times the measured ones, above all on diamond, SiC and nitrides. Our DFT code often warns that a k-mesh, which is shifted off Γ, lacks the crystal's symmetry. For 107 bulk crystals with that warning, the HSE06 gaps were within 0.1 eV of VASP's. Its effect on the slabs is untested.", "warnings": ["Nothing tests how far the two crystals would react in time, or whether this interface could be grown. Other faces, endings or oxygen contents can give very different values."], "caution": "Some of these results are doubtful; see the notes after them.", "substrate": {"formula": "La2Hf2O7", "space_group": "Fd-3m", "lattice_lengths_A": [10.736, 10.736, 10.736], "face": "(110)", "cells_in_the_ending": 1, "outer_planes_before_relaxing": "O₂, LaHf at 0.3 Å, O₂ at 0.7 Å, La₂Hf₂O₆ at 2.2 Å (the cut goes through a plane of O₄, and leaves it partly filled, with O₂)", "on_the_relaxed_bare_face": "each element's outermost atom lies at a depth of 0.0 Å for O, 0.2 Å for La and 0.3 Å for Hf", "hse06_gap_eV": 5.9, "r2scan_rvv10_gap_without_spin_orbit_coupling_eV": 4.76, "spin_orbit_coupling_included": true, "bare_ionisation_energy_eV": 6.67, "bare_electron_affinity_eV": 0.76}, "film": {"formula": "Hf2Si", "space_group": "I4/mcm", "lattice_lengths_A": [6.538, 6.538, 5.157], "face": "(101)", "cells_in_the_ending": 1, "outer_planes_before_relaxing": "Hf, Si at 0.4 Å, Hf at 0.8 Å, Hf at 2.0 Å", "on_the_relaxed_bare_face": "each element's outermost atom lies at a depth of 0.0 Å for Hf and 0.1 Å for Si", "note": "The lattice lengths are the unstrained crystal's, and the bare levels the strained film's.", "bare_work_function_eV": 3.61}, "fit": "6 cells of Hf₂Si(101) on 2 of La₂Hf₂O₇(110), with [3-1-3] along [1-1-2], in 163.0 Å² and 328 atoms; the film is strained by +4.4% and −4.4% in the plane and +0.2% along its normal", "values": {"electron_barrier_eV": 1.73, "hole_barrier_eV": 4.17, "work_of_separation_J_per_m2": 1.26, "shortest_distance_across_A": 1.94, "interface_dipole_eV": 1.11}, "standard_errors": {}, "definitions": {"electron_barrier_eV": "The substrate's conduction edge less the Fermi level.", "hole_barrier_eV": "The Fermi level less the substrate's valence edge.", "work_of_separation_J_per_m2": "The energy to part the interface into two relaxed slabs, with the film still strained.", "shortest_distance_across_A": "The shortest distance between an atom of the substrate and one of the film.", "interface_dipole_eV": "How far joining raises the film's levels against the substrate's, from where a common vacuum level puts them."}, "search": ["the learned potential PET-MAD, with D3's dispersion, relaxed 32 placings, and has a work of separation of 1.28 J/m² for this one", "La₂Hf₂O₇ ends, before relaxing and in one cell of its face, in O₂, LaHf at 0.3 Å, O₂ at 0.7 Å, La₂Hf₂O₆ at 2.2 Å (the cut goes through a plane of O₄, and leaves it partly filled, with O₂)", "Hf₂Si ends, before relaxing and in one cell of its face, in Hf, Si at 0.4 Å, Hf at 0.8 Å, Hf at 2.0 Å"], "other_endings": [], "bonding": "shortest distance across 1.94 Å (Hf–O, the film's atom first); contacts within 1.17 times their covalent radii and 0.7 Å of both atoms' shortest: Hf–O 4.3 per nm² at 1.94–2.27 Å, Si–Hf 1.2 per nm² at 2.75–2.79 Å, Si–La 0.6 per nm² at 2.80 Å, Hf–La 0.6 per nm² at 3.19 Å, Hf–Hf 0.6 per nm² at 3.19 Å", "structure": {"cell_A": [[7.592, 10.736, 0.0], [-7.592, 10.736, 0.0], [0.0, 0.0, 46.08]], "symbols": "O O La Hf O O La La Hf Hf O O O O O O O O O O La La Hf Hf O O O O La La Hf Hf O O O O O O O O O O La La Hf Hf O O O O La La Hf Hf O O O O O O O O O O La La Hf Hf O O O O La La Hf Hf O O O O O O O O O O La La Hf Hf O O O O La La Hf Hf O O O O O O O O La Hf O O O O La Hf O O La La Hf Hf O O O O O O O O O O La La Hf Hf O O O O La La Hf Hf O O O O O O O O O O La La Hf Hf O O O O La La Hf Hf O O O O O O O O O O La La Hf Hf O O O O La La Hf Hf O O O O O O O O O O La La Hf Hf O O O O La La Hf Hf O O O O O O O O La Hf O O Hf Si Hf Hf Si Hf Hf Si Hf Hf Si Hf Hf Si Hf Hf Si Hf Hf Si Hf Hf Si Hf Hf Si Hf Hf Si Hf Hf Si Hf Hf Si Hf Hf Si Hf Hf Si Hf Hf Si Hf Hf Si Hf Hf Si Hf Hf Si Hf Hf Si Hf Hf Si Hf Hf Si Hf Hf Si Hf Hf Si Hf Hf Si Hf Hf Si Hf Hf Si Hf Hf Si Hf Hf Si Hf Hf Si Hf Hf Si Hf Hf Si Hf Hf Si Hf Hf Si Hf Hf Si Hf Hf Si Hf Hf Si Hf", "substrate_atoms": 220, "positions_from_the_learned_potential_A": [[-1.69, 18.84, 7.11], [1.69, 8.11, 7.1], [3.79, 9.57, 7.31], [-0.0, 19.97, 7.45], [-6.12, 10.75, 7.66], [-1.47, 10.75, 7.66], [1.92, 6.7, 9.08], [-1.92, 17.43, 9.07], [-5.79, 11.94, 9.27], [-1.8, 11.94, 9.27], [3.79, 8.3, 9.13], [0.0, 16.24, 9.21], [0.0, 12.86, 9.2], [-3.8, 11.46, 8.94], [0.0, 19.28, 9.26], [-3.8, 15.92, 9.18], [1.58, 10.7, 10.77], [-5.34, 13.44, 10.63], [-2.26, 13.44, 10.63], [6.01, 10.7, 10.77], [-0.0, 14.78, 10.93], [3.8, 9.26, 11.17], [-0.0, 9.32, 11.16], [-3.8, 14.83, 10.96], [-1.58, 18.81, 11.44], [-2.24, 16.1, 11.45], [2.24, 5.36, 11.45], [1.58, 8.07, 11.44], [-1.9, 12.08, 12.98], [-5.69, 12.08, 12.98], [-1.9, 17.45, 12.98], [1.9, 6.71, 12.98], [-0.0, 13.42, 12.98], [3.8, 10.74, 12.98], [3.8, 7.57, 12.98], [-0.0, 5.85, 12.98], [-3.8, 13.9, 12.98], [-0.0, 10.26, 12.98], [-2.24, 16.1, 14.53], [-1.56, 18.79, 14.53], [1.56, 8.05, 14.53], [2.24, 5.37, 14.53], [3.8, 9.39, 14.87], [-0.0, 4.03, 14.87], [-3.8, 14.76, 14.87], [-0.0, 9.39, 14.87], [-5.35, 13.42, 15.21], [1.56, 10.74, 15.21], [6.03, 10.74, 15.21], [-2.24, 13.42, 15.21], [1.9, 6.71, 16.77], [-1.9, 17.45, 16.77], [-5.69, 12.08, 16.77], [-1.9, 12.08, 16.77], [3.8, 8.05, 16.77], [0.0, 5.37, 16.77], [0.0, 2.2, 16.77], [-3.8, 11.22, 16.77], [0.0, 8.53, 16.77], [-3.8, 15.62, 16.77], [-6.03, 10.74, 18.33], [-5.35, 13.42, 18.33], [-2.24, 13.42, 18.33], [-1.56, 10.74, 18.33], [-0.0, 4.03, 18.67], [3.8, 9.39, 18.67], [-0.0, 9.39, 18.67], [-3.8, 14.76, 18.67], [-1.56, 18.79, 19.01], [-2.24, 16.1, 19.01], [2.24, 5.37, 19.01], [1.56, 8.05, 19.01], [-1.93, 12.12, 20.53], [-5.7, 12.11, 20.47], [-1.87, 17.41, 20.53], [1.87, 6.68, 20.54], [0.01, 2.72, 20.62], [-3.81, 10.76, 20.56], [3.79, 7.55, 20.61], [-0.0, 5.86, 20.56], [-3.79, 13.9, 20.63], [0.02, 10.24, 20.65], [-2.18, 16.06, 22.08], [-1.54, 18.77, 22.12], [1.49, 8.02, 22.2], [2.25, 5.34, 22.07], [3.81, 9.22, 22.34], [-0.01, 4.05, 22.61], [-3.77, 14.84, 22.59], [-0.05, 9.36, 22.51], [-5.34, 13.52, 23.07], [-6.05, 10.76, 22.9], [-1.67, 10.75, 22.81], [-2.26, 13.48, 23.04], [2.01, 6.67, 24.29], [-1.8, 17.38, 24.24], [-5.81, 12.05, 24.33], [-1.83, 12.0, 24.3], [3.93, 8.26, 24.44], [-0.0, 5.59, 24.28], [-0.06, 2.17, 24.41], [-3.83, 11.52, 24.71], [-0.3, 8.97, 24.59], [-3.74, 15.95, 24.31], [-6.38, 11.11, 26.21], [-1.46, 11.12, 26.26], [3.94, 9.67, 26.23], [0.27, 9.64, 26.4], [-1.07, 18.18, 26.39], [1.61, 7.92, 26.33], [-1.69, 8.11, 7.11], [1.69, 18.85, 7.1], [-3.8, 9.57, 7.31], [-0.0, 9.23, 7.45], [1.48, 10.75, 7.66], [6.12, 10.75, 7.66], [1.92, 17.43, 9.08], [-1.92, 6.7, 9.07], [1.8, 11.94, 9.27], [5.79, 11.94, 9.27], [-3.8, 8.3, 9.13], [0.0, 5.51, 9.21], [0.0, 2.12, 9.2], [3.8, 11.46, 8.94], [0.0, 8.55, 9.26], [3.8, 15.92, 9.18], [-6.01, 10.7, 10.77], [2.26, 13.44, 10.63], [5.34, 13.44, 10.63], [-1.58, 10.7, 10.77], [-0.0, 4.04, 10.93], [-3.8, 9.26, 11.17], [-0.0, 20.06, 11.16], [3.79, 14.83, 10.96], [-1.58, 8.07, 11.44], [-2.24, 5.36, 11.45], [2.24, 16.1, 11.45], [1.58, 18.81, 11.44], [5.69, 12.08, 12.98], [1.9, 12.08, 12.98], [-1.9, 6.71, 12.98], [1.9, 17.45, 12.98], [-0.0, 2.68, 12.98], [-3.8, 10.74, 12.98], [-3.8, 7.57, 12.98], [-0.0, 16.59, 12.98], [3.8, 13.9, 12.98], [0.0, 20.99, 12.98], [-2.24, 5.37, 14.53], [-1.56, 8.05, 14.53], [1.56, 18.79, 14.53], [2.24, 16.1, 14.53], [-3.8, 9.39, 14.87], [-0.0, 14.76, 14.87], [3.8, 14.76, 14.87], [-0.0, 20.13, 14.87], [2.24, 13.42, 15.21], [-6.03, 10.74, 15.21], [-1.56, 10.74, 15.21], [5.35, 13.42, 15.21], [1.9, 17.45, 16.77], [-1.9, 6.71, 16.77], [1.9, 12.08, 16.77], [5.69, 12.08, 16.77], [-3.8, 8.05, 16.77], [0.0, 16.1, 16.77], [0.0, 12.94, 16.77], [3.8, 11.22, 16.77], [0.0, 19.27, 16.77], [3.8, 15.62, 16.77], [1.56, 10.74, 18.33], [2.24, 13.42, 18.33], [5.35, 13.42, 18.33], [6.03, 10.74, 18.33], [-0.0, 14.76, 18.67], [-3.8, 9.39, 18.67], [-0.0, 20.13, 18.67], [3.8, 14.76, 18.67], [-1.56, 8.05, 19.01], [-2.24, 5.37, 19.01], [2.24, 16.1, 19.01], [1.56, 18.79, 19.01], [5.68, 12.13, 20.5], [1.92, 12.14, 20.47], [-1.88, 6.69, 20.54], [1.89, 17.41, 20.54], [-0.0, 13.42, 20.62], [3.77, 10.73, 20.58], [-3.78, 7.55, 20.56], [0.0, 16.58, 20.55], [3.78, 13.88, 20.58], [0.0, 21.07, 20.57], [-2.23, 5.37, 22.11], [-1.55, 8.04, 22.17], [1.52, 18.94, 21.84], [2.25, 16.04, 22.02], [-3.9, 9.2, 22.33], [0.11, 14.83, 22.58], [3.8, 14.83, 22.53], [0.01, 20.09, 22.4], [2.25, 13.43, 22.88], [1.67, 10.62, 22.97], [5.91, 10.7, 22.71], [5.38, 13.43, 22.8], [2.1, 17.1, 25.17], [-2.02, 6.64, 24.33], [1.88, 12.05, 24.27], [5.76, 11.98, 24.18], [-4.07, 8.12, 24.27], [0.18, 16.18, 24.37], [0.03, 12.78, 24.4], [3.85, 11.78, 24.8], [0.22, 19.28, 24.29], [3.81, 15.74, 24.35], [1.75, 11.1, 26.23], [6.05, 10.46, 25.56], [-3.86, 9.54, 26.12], [0.0, 19.99, 26.11], [-3.16, 7.09, 26.43], [-5.83, 8.4, 26.8], [1.46, 12.07, 38.98], [-3.63, 9.27, 38.86], [-1.11, 10.02, 38.26], [-1.06, 12.73, 37.15], [1.49, 13.59, 36.7], [-3.52, 10.74, 36.38], [-1.08, 10.03, 35.03], [0.24, 12.54, 34.7], [-2.28, 13.39, 34.26], [-3.53, 10.7, 33.09], [-0.98, 11.56, 32.68], [0.34, 14.06, 32.31], [-2.27, 13.34, 30.92], [-2.23, 10.51, 30.7], [0.31, 11.38, 30.27], [0.37, 14.06, 29.07], [-3.39, 9.49, 28.87], [-1.92, 11.81, 28.19], [-2.34, 17.44, 38.98], [0.16, 3.9, 38.86], [2.68, 4.65, 38.26], [2.74, 7.36, 37.15], [5.28, 8.22, 36.7], [0.27, 5.37, 36.38], [2.72, 4.66, 35.03], [4.04, 7.17, 34.7], [1.51, 8.02, 34.26], [0.29, 5.32, 33.05], [2.83, 6.16, 32.65], [4.14, 8.68, 32.34], [1.53, 7.96, 31.02], [1.57, 5.11, 30.53], [4.11, 5.95, 30.2], [4.14, 8.65, 29.29], [0.42, 4.12, 28.42], [1.51, 6.93, 28.13], [2.72, 17.44, 38.98], [-2.37, 14.64, 38.86], [0.15, 15.39, 38.26], [0.2, 18.1, 37.15], [-4.84, 8.22, 36.7], [-2.26, 16.11, 36.38], [0.19, 15.4, 35.03], [1.51, 17.91, 34.7], [-1.02, 18.76, 34.26], [-2.25, 16.06, 33.07], [0.29, 16.91, 32.64], [-6.0, 8.68, 32.31], [-1.0, 18.71, 30.96], [-0.97, 15.85, 30.61], [1.58, 16.72, 30.18], [-5.97, 8.66, 28.92], [-2.13, 14.79, 28.47], [-1.07, 17.42, 28.23], [6.52, 12.07, 38.98], [1.43, 9.27, 38.86], [3.95, 10.02, 38.26], [4.0, 12.73, 37.15], [-1.04, 2.85, 36.7], [1.54, 10.74, 36.38], [3.98, 10.03, 35.03], [5.3, 12.54, 34.7], [2.78, 13.39, 34.26], [1.55, 10.7, 33.11], [4.08, 11.56, 32.65], [-2.18, 3.3, 32.27], [2.79, 13.37, 30.91], [2.82, 10.55, 30.69], [5.34, 11.42, 30.18], [-2.17, 3.38, 28.99], [1.62, 9.51, 28.84], [2.51, 12.0, 28.2], [-3.6, 12.07, 38.98], [6.49, 9.27, 38.86], [-6.17, 10.02, 38.26], [-6.12, 12.73, 37.15], [-3.57, 13.59, 36.7], [6.6, 10.74, 36.38], [-6.14, 10.03, 35.03], [-4.82, 12.54, 34.7], [0.25, 2.65, 34.26], [6.61, 10.7, 33.04], [-6.04, 11.56, 32.63], [-4.72, 14.05, 32.27], [0.27, 2.61, 30.85], [-7.29, 10.5, 30.57], [-4.74, 11.37, 30.19], [-4.66, 14.04, 29.0], [6.6, 9.58, 28.67], [0.61, 1.18, 28.1], [0.19, 6.71, 38.98], [2.69, 14.64, 38.86], [-2.38, 4.65, 38.26], [-2.33, 7.36, 37.15], [0.22, 8.22, 36.7], [2.8, 16.11, 36.38], [-2.34, 4.66, 35.03], [-1.02, 7.17, 34.7], [-3.55, 8.02, 34.26], [2.81, 16.06, 33.07], [-2.24, 6.15, 32.65], [-0.93, 8.67, 32.35], [-3.55, 7.94, 31.03], [-3.49, 5.11, 30.65], [-0.94, 5.93, 30.2], [-0.89, 8.67, 29.21], [2.85, 14.84, 28.4], [-3.3, 6.59, 28.29]], "relaxed_positions_A": [[-1.69, 18.84, 7.11], [1.69, 8.11, 7.1], [3.79, 9.57, 7.31], [-0.0, 19.97, 7.45], [-6.12, 10.75, 7.66], [-1.47, 10.75, 7.66], [1.92, 6.7, 9.08], [-1.92, 17.43, 9.07], [-5.79, 11.94, 9.27], [-1.8, 11.94, 9.27], [3.79, 8.3, 9.13], [0.0, 16.24, 9.21], [0.0, 12.86, 9.2], [-3.8, 11.46, 8.94], [0.0, 19.28, 9.26], [-3.8, 15.92, 9.18], [1.58, 10.7, 10.77], [-5.34, 13.44, 10.63], [-2.26, 13.44, 10.63], [6.01, 10.7, 10.77], [-0.0, 14.78, 10.93], [3.8, 9.26, 11.17], [-0.0, 9.32, 11.16], [-3.8, 14.83, 10.96], [-1.58, 18.81, 11.44], [-2.24, 16.1, 11.45], [2.24, 5.36, 11.45], [1.58, 8.07, 11.44], [-1.9, 12.08, 12.98], [-5.69, 12.08, 12.98], [-1.9, 17.45, 12.98], [1.9, 6.71, 12.98], [0.0, 13.42, 12.98], [3.8, 10.74, 12.98], [3.8, 7.57, 12.98], [0.0, 5.85, 12.98], [-3.8, 13.9, 12.98], [0.0, 10.26, 12.98], [-2.24, 16.1, 14.53], [-1.56, 18.79, 14.53], [1.56, 8.05, 14.53], [2.24, 5.37, 14.53], [3.8, 9.39, 14.87], [0.0, 4.03, 14.87], [-3.8, 14.76, 14.87], [0.0, 9.39, 14.87], [-5.35, 13.42, 15.21], [1.56, 10.74, 15.21], [6.03, 10.74, 15.21], [-2.24, 13.42, 15.21], [1.9, 6.71, 16.77], [-1.9, 17.45, 16.77], [-5.69, 12.08, 16.77], [-1.9, 12.08, 16.77], [3.8, 8.05, 16.77], [0.0, 5.37, 16.77], [0.0, 2.2, 16.77], [-3.8, 11.22, 16.77], [0.0, 8.53, 16.77], [-3.8, 15.62, 16.77], [-6.03, 10.74, 18.33], [-5.35, 13.42, 18.33], [-2.24, 13.42, 18.33], [-1.56, 10.74, 18.33], [0.0, 4.03, 18.67], [3.8, 9.39, 18.67], [0.0, 9.39, 18.67], [-3.8, 14.76, 18.67], [-1.56, 18.79, 19.01], [-2.24, 16.1, 19.01], [2.24, 5.37, 19.01], [1.56, 8.05, 19.01], [-1.93, 12.12, 20.58], [-5.7, 12.12, 20.53], [-1.88, 17.41, 20.55], [1.88, 6.69, 20.57], [0.01, 2.73, 20.61], [-3.81, 10.75, 20.57], [3.79, 7.58, 20.61], [0.0, 5.88, 20.54], [-3.79, 13.9, 20.6], [-0.02, 10.21, 20.63], [-2.18, 16.05, 22.07], [-1.54, 18.76, 22.13], [1.5, 8.01, 22.22], [2.25, 5.33, 22.07], [3.81, 9.28, 22.42], [-0.03, 4.04, 22.63], [-3.77, 14.83, 22.57], [-0.06, 9.33, 22.53], [-5.35, 13.48, 22.98], [-6.04, 10.76, 22.86], [-1.66, 10.73, 22.82], [-2.26, 13.44, 22.96], [2.01, 6.63, 24.34], [-1.78, 17.34, 24.27], [-5.8, 12.05, 24.3], [-1.84, 12.01, 24.28], [3.94, 8.19, 24.43], [-0.01, 5.59, 24.27], [-0.05, 2.14, 24.35], [-3.83, 11.49, 24.63], [-0.27, 8.96, 24.59], [-3.74, 15.9, 24.3], [-6.35, 11.07, 26.17], [-1.45, 11.12, 26.23], [3.94, 9.64, 26.24], [0.28, 9.69, 26.41], [-0.9, 18.09, 26.35], [1.64, 7.98, 26.32], [-1.69, 8.11, 7.11], [1.69, 18.85, 7.1], [-3.8, 9.57, 7.31], [-0.0, 9.23, 7.45], [1.48, 10.75, 7.66], [6.12, 10.75, 7.66], [1.92, 17.43, 9.08], [-1.92, 6.7, 9.07], [1.8, 11.94, 9.27], [5.79, 11.94, 9.27], [-3.8, 8.3, 9.13], [0.0, 5.51, 9.21], [0.0, 2.12, 9.2], [3.8, 11.46, 8.94], [0.0, 8.55, 9.26], [3.8, 15.92, 9.18], [-6.01, 10.7, 10.77], [2.26, 13.44, 10.63], [5.34, 13.44, 10.63], [-1.58, 10.7, 10.77], [-0.0, 4.04, 10.93], [-3.8, 9.26, 11.17], [-0.0, 20.06, 11.16], [3.79, 14.83, 10.96], [-1.58, 8.07, 11.44], [-2.24, 5.36, 11.45], [2.24, 16.1, 11.45], [1.58, 18.81, 11.44], [5.69, 12.08, 12.98], [1.9, 12.08, 12.98], [-1.9, 6.71, 12.98], [1.9, 17.45, 12.98], [0.0, 2.68, 12.98], [-3.8, 10.74, 12.98], [-3.8, 7.57, 12.98], [0.0, 16.59, 12.98], [3.8, 13.9, 12.98], [0.0, 20.99, 12.98], [-2.24, 5.37, 14.53], [-1.56, 8.05, 14.53], [1.56, 18.79, 14.53], [2.24, 16.1, 14.53], [-3.8, 9.39, 14.87], [0.0, 14.76, 14.87], [3.8, 14.76, 14.87], [0.0, 20.13, 14.87], [2.24, 13.42, 15.21], [-6.03, 10.74, 15.21], [-1.56, 10.74, 15.21], [5.35, 13.42, 15.21], [1.9, 17.45, 16.77], [-1.9, 6.71, 16.77], [1.9, 12.08, 16.77], [5.69, 12.08, 16.77], [-3.8, 8.05, 16.77], [0.0, 16.1, 16.77], [0.0, 12.94, 16.77], [3.8, 11.22, 16.77], [0.0, 19.27, 16.77], [3.8, 15.62, 16.77], [1.56, 10.74, 18.33], [2.24, 13.42, 18.33], [5.35, 13.42, 18.33], [6.03, 10.74, 18.33], [0.0, 14.76, 18.67], [-3.8, 9.39, 18.67], [0.0, 20.13, 18.67], [3.8, 14.76, 18.67], [-1.56, 8.05, 19.01], [-2.24, 5.37, 19.01], [2.24, 16.1, 19.01], [1.56, 18.79, 19.01], [5.68, 12.13, 20.53], [1.92, 12.12, 20.52], [-1.88, 6.69, 20.56], [1.89, 17.4, 20.55], [0.0, 13.42, 20.6], [3.78, 10.73, 20.57], [-3.78, 7.55, 20.55], [-0.0, 16.6, 20.52], [3.79, 13.87, 20.57], [0.01, 21.06, 20.55], [-2.22, 5.35, 22.11], [-1.57, 8.02, 22.17], [1.53, 18.93, 21.83], [2.26, 16.0, 21.96], [-3.9, 9.19, 22.36], [0.13, 14.8, 22.59], [3.8, 14.83, 22.54], [0.02, 20.07, 22.39], [2.27, 13.41, 22.89], [1.58, 10.67, 22.86], [5.98, 10.72, 22.67], [5.35, 13.41, 22.81], [2.08, 17.08, 25.31], [-2.03, 6.64, 24.39], [1.86, 12.02, 24.24], [5.75, 11.94, 24.17], [-4.1, 8.11, 24.29], [0.22, 16.19, 24.32], [0.02, 12.78, 24.33], [3.81, 11.36, 24.42], [0.24, 19.31, 24.28], [3.78, 15.74, 24.35], [1.8, 11.15, 26.21], [6.06, 10.45, 25.55], [-3.92, 9.58, 26.13], [-0.01, 19.98, 26.12], [-3.21, 7.04, 26.43], [-5.84, 8.4, 26.86], [1.47, 12.1, 38.98], [-3.62, 9.29, 38.87], [-1.1, 10.04, 38.27], [-1.04, 12.76, 37.16], [1.5, 13.61, 36.7], [-3.51, 10.77, 36.39], [-1.06, 10.05, 35.03], [0.26, 12.56, 34.7], [-2.27, 13.41, 34.27], [-3.52, 10.73, 33.09], [-0.98, 11.58, 32.68], [0.33, 14.09, 32.32], [-2.25, 13.36, 30.91], [-2.22, 10.52, 30.7], [0.29, 11.42, 30.25], [0.33, 14.13, 29.03], [-3.39, 9.49, 28.88], [-1.91, 11.79, 28.17], [-2.32, 17.47, 38.98], [0.18, 3.93, 38.87], [2.7, 4.67, 38.27], [2.75, 7.39, 37.16], [5.3, 8.24, 36.7], [0.29, 5.4, 36.39], [2.73, 4.68, 35.03], [4.05, 7.19, 34.7], [1.53, 8.04, 34.27], [0.3, 5.35, 33.04], [2.84, 6.18, 32.65], [4.13, 8.7, 32.35], [1.53, 7.96, 31.03], [1.58, 5.12, 30.51], [4.1, 6.01, 30.2], [4.13, 8.71, 29.28], [0.39, 4.14, 28.42], [1.48, 6.98, 28.12], [2.74, 17.47, 38.98], [-2.35, 14.66, 38.87], [0.17, 15.41, 38.27], [0.22, 18.12, 37.16], [-4.82, 8.24, 36.7], [-2.24, 16.13, 36.39], [0.2, 15.42, 35.03], [1.52, 17.93, 34.7], [-1.0, 18.78, 34.27], [-2.24, 16.08, 33.06], [0.28, 16.92, 32.64], [-6.0, 8.71, 32.33], [-0.98, 18.74, 30.98], [-0.97, 15.89, 30.61], [1.57, 16.75, 30.21], [-5.98, 8.68, 28.93], [-2.19, 14.87, 28.46], [-1.06, 17.45, 28.24], [6.53, 12.1, 38.98], [1.44, 9.29, 38.87], [3.96, 10.04, 38.27], [4.02, 12.76, 37.16], [-1.03, 2.88, 36.7], [1.55, 10.77, 36.39], [4.0, 10.05, 35.03], [5.32, 12.56, 34.7], [2.79, 13.41, 34.27], [1.54, 10.73, 33.11], [4.08, 11.58, 32.65], [-2.18, 3.32, 32.28], [2.78, 13.4, 30.93], [2.8, 10.58, 30.7], [5.32, 11.44, 30.16], [-2.21, 3.39, 29.0], [1.59, 9.54, 28.86], [2.51, 11.99, 28.2], [-3.59, 12.1, 38.98], [6.5, 9.29, 38.87], [-6.16, 10.04, 38.27], [-6.11, 12.76, 37.16], [-3.56, 13.61, 36.7], [6.61, 10.77, 36.39], [-6.12, 10.05, 35.03], [-4.8, 12.56, 34.7], [0.26, 2.68, 34.27], [6.61, 10.73, 33.04], [-6.04, 11.57, 32.63], [-4.71, 14.07, 32.28], [0.28, 2.62, 30.86], [-7.3, 10.54, 30.59], [-4.75, 11.38, 30.19], [-4.69, 14.04, 29.0], [6.59, 9.59, 28.66], [0.67, 1.14, 28.07], [0.21, 6.73, 38.98], [2.71, 14.66, 38.87], [-2.36, 4.67, 38.27], [-2.31, 7.39, 37.16], [0.24, 8.24, 36.7], [2.82, 16.13, 36.39], [-2.33, 4.68, 35.03], [-1.01, 7.19, 34.7], [-3.53, 8.04, 34.27], [2.81, 16.09, 33.06], [-2.23, 6.16, 32.66], [-0.92, 8.7, 32.37], [-3.56, 7.93, 31.03], [-3.5, 5.12, 30.65], [-0.95, 5.95, 30.21], [-0.9, 8.68, 29.19], [2.82, 14.89, 28.44], [-3.22, 6.58, 28.31]], "largest_force_eV_per_A": 0.074}, "notes_on_the_results": {"warnings": ["La₂Hf₂O₇'s bare levels, and so the dipole, are those of its partly filled plane, and may be far from a real surface's. So may the line-up, where the crystals hardly bond.", "The joined cell has rearranged, moving an atom of O in La₂Hf₂O₇ by 1.9 Å, and another search could end elsewhere.", "The crystals have begun to react or mix, and the values include that. These atoms have lost at least half of their shortest bonds to their own crystal, and are bonded to the other: 1 O of La₂Hf₂O₇ (from Hf to Hf)."]}, "run_times": ["structure search with the learned potential PET-MAD and D3 (328 atoms): 920 s on 16 vCPUs (Intel Xeon).", "r²SCAN+rVV10 potentials and edges of a bulk crystal in our DFT code (22 atoms): 9 s on 16 vCPUs (AMD EPYC).", "HSE06 band edges of a bulk crystal in our DFT code (22 atoms): 20 s on 60 vCPUs (AMD EPYC).", "r²SCAN+rVV10 relaxation of a slab in our DFT code (328 atoms): 2,616 s on 60 vCPUs (AMD EPYC).", "r²SCAN+rVV10 single point of a slab in our DFT code (328 atoms): 417 s on 60 vCPUs (Intel Xeon).", "r²SCAN+rVV10 relaxation of a slab in our DFT code, 2 runs (108 to 220 atoms): 145 to 531 s each on 16 vCPUs (AMD EPYC).", "r²SCAN+rVV10 single point of a slab in our DFT code, 2 runs (108 to 220 atoms): 43 to 238 s each on 16 vCPUs (AMD EPYC).", "r²SCAN+rVV10 relaxation of a slab in our DFT code, with no result as it stopped with an error, 2 runs: 776 to 904 s each on 16 vCPUs (AMD EPYC).", "r²SCAN+rVV10 single point of a slab in our DFT code, with no result as it stopped with an error, 2 runs: 688 to 719 s each on 16 vCPUs (Intel Xeon)."]}